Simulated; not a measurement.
{"property": "ideal biaxial strength", "host": "GaSb", "host_structure": "zinc-blende", "load": "biaxial tension in (1 1 1)", "series": ["Ideal strengths of zinc-blende GaSb", "The ideal strength of zinc-blende crystals in biaxial tension in (1 1 1)"], "definition": "The crystal is stretched equally along x and y, in (1 1 1), as in a strained film. It is free along the normal, and its atoms relax. The stress is the mean of xx and yy. The x axis is along [1 -1 0]. The ideal strength is the first peak of the true stress against the engineering strain, along a path that keeps the cell's periodicity and the symmetry that the load leaves. It is an upper bound for a crystal with no defects, and real ones usually fail far below it.", "method": "r²SCAN, PBEsol and RPBE each relaxed the crystal and followed its own path, in VASP 6.6.1 (a patched build), in a cell of 2 atoms with 4,096 k-points and Gaussian smearing of 0.1 eV. All values are from plane waves to 600 eV and the PAW datasets Ga_h and Sb_d_GW. Stresses were corrected for the basis's Pulay stress. An optimiser of ours relaxed whatever the load's symmetry leaves free, until what was left should change the stress by about 1% or 0.02 GPa, though a point, even the peak, can be some 6% high where the crystal is about to give way. The highest point was then nudged, within that symmetry, and relaxed again more tightly. A fall of under 2% or 0.03 GPa isn't counted as a peak. The peak is the highest calculated point, so its strain can be off by half a step, and its stress can be about 2% low. HSE06 is a single point at r²SCAN's peak, on 125 k-points. Its stress is the slope of its energy along that path, with r²SCAN's change to the finer mesh added, so it only estimates its own peak. The runs had no spin, and at the highest stress a start from parallel moments found no lower state. r²SCAN's path was tested near its highest stress, and further back if it was unstable there. The test took the phonons by finite displacements (Phonopy), at the 8 wavevectors of a supercell of 16 atoms with 64 k-points, and long waves in every direction from the elastic constants under that stress. It misses instabilities at other wavevectors, and any that has healed by that strain. Wavevectors are in the conventional cell's reciprocal vectors. Gaps are those on the k-mesh. There is no spin–orbit coupling, zero-point motion or temperature.", "known_errors": "Values of this sort haven't been checked against measurements. In a sample of cases, a finer k-mesh with less smearing moved most peaks by under 1%, but several metals' by up to 7%. Where a curve pauses, the mesh can also decide whether that pause counts as the first peak, and so change the value severalfold. Single points in a second code, our DFT code, on the same structures gave most peak stresses within 2%, and all over 1 GPa within 6%. Where PBEsol's peak was estimated in the same way as HSE06's, as a test, it missed that functional's own by 1% at the median, but by over 10% in a few cases.", "peak_stress_GPa": {"r2SCAN": 9.37, "PBEsol": 9.15, "RPBE": 7.01, "HSE06": 9.58}, "agreement": "The methods span 2.57 GPa, or 29% of their mean size.", "strain_at_the_peak_percent": {"r2SCAN": 20.0, "PBEsol": 20.0, "RPBE": 20.0}, "how_the_path_ends": {"r2SCAN, PBEsol and RPBE": "The stress passes through a smooth peak."}, "earlier_instability": "In r²SCAN no tested phonon or long wave is clearly unstable at a strain of 16.0%, where the stress is 98% of its highest.", "peak_stress_over_modulus_under_this_load_r2SCAN": 0.075, "unstrained_crystal": {"space_group": "F-43m (216)", "conventional_cell_to_which_the_indices_refer": {"r2SCAN": {"a_ang": 6.135}, "PBEsol": {"a_ang": 6.113}, "RPBE": {"a_ang": 6.283}}, "modulus_under_this_load_from_the_elastic_constants_r2SCAN_GPa": 124, "the_same_from_a_parabola_through_the_path's_first_three_points_r2SCAN_GPa": 124, "structure_r2SCAN": {"cell_ang": [[-2.169, -1.252, 3.542], [2.169, -1.252, 3.542], [0.0, 2.505, 3.542]], "atoms_ang": ["Ga 0.000 0.000 0.000", "Sb 0.000 0.000 2.657"]}}, "path_r2SCAN": {"columns": ["strain_percent", "stress_GPa", "energy_meV_per_atom", "volume_change_percent", "strain_along_z_percent", "the_Ga–Sb_bond_that_stretches_most_ang", "gap_eV"], "rows": ["0.0 | 0.01 | 0.0 | 0.0 | 0.0 | 2.657 | 0.38", "0.8 | 0.96 | 1.4 | 1.3 | -0.3 | 2.671 | 0.24", "2.0 | 2.26 | 8.5 | 3.2 | -0.8 | 2.693 | 0.18", "4.0 | 4.15 | 32.2 | 6.4 | -1.6 | 2.731 | 0.0", "6.0 | 5.64 | 68.8 | 9.7 | -2.4 | 2.77 | 0.0", "8.0 | 6.8 | 115.6 | 12.9 | -3.2 | 2.81 | 0.0", "10.0 | 7.72 | 170.7 | 16.3 | -3.9 | 2.851 | 0.0", "12.0 | 8.39 | 232.6 | 19.7 | -4.5 | 2.894 | 0.0", "14.0 | 8.86 | 299.5 | 23.3 | -5.1 | 2.938 | 0.0", "16.0 | 9.18 | 370.4 | 26.9 | -5.7 | 2.982 | 0.0", "18.0 | 9.34 | 443.8 | 30.4 | -6.3 | 3.027 | 0.0", "20.0 | 9.37 | 518.5 | 33.7 | -7.1 | 3.07 | 0.0", "22.0 | 9.34 | 594.1 | 37.1 | -7.9 | 3.114 | 0.0", "24.0 | 9.2 | 669.7 | 40.7 | -8.5 | 3.161 | 0.0", "26.0 | 8.96 | 744.2 | 44.3 | -9.1 | 3.207 | 0.0"]}, "tests_of_stability_r2SCAN": {"columns": ["strain_percent", "lowest_phonon", "stiffness_of_the_softest_long_wave_GPa"], "rows": ["16.0 | 1.21 THz at q = (0.5, 0.5, 0.5) | 8.9"]}, "path_PBEsol_strain_percent_and_stress_GPa": "0.0 0.01; 0.8 0.91; 2.0 2.15; 4.0 3.92; 6.0 5.33; 8.0 6.46; 10.0 7.37; 12.0 8.08; 14.0 8.58; 16.0 8.9; 18.0 9.09; 20.0 9.15; 22.0 9.11; 24.0 8.99; 26.0 8.71", "path_RPBE_strain_percent_and_stress_GPa": "0.0 -0.03; 0.8 0.73; 2.0 1.74; 4.0 3.18; 6.0 4.31; 8.0 5.18; 10.0 5.85; 12.0 6.36; 14.0 6.71; 16.0 6.91; 18.0 7.0; 20.0 7.01; 22.0 6.94; 24.0 6.8", "at_the_highest_stress_r2SCAN": {"space_group": "R3m (160)", "stresses_xx_yy_zz_yz_xz_xy_GPa_tension_positive": [9.37, 9.37, -0.01, 0.0, 0.0, 0.0], "bonds_in_the_cell_with_their_lengths_unstrained_and_here_ang": ["3 Ga–Sb: 2.66 to 3.07", "1 Ga–Sb: 2.66 to 2.66"], "structure": {"cell_ang": [[-2.603, -1.503, 3.29], [2.603, -1.503, 3.29], [0.0, 3.006, 3.29]], "atoms_ang": ["Ga 0.000 0.000 -0.098", "Sb 0.000 0.000 2.566"]}}, "gaps_there_on_HSE06's_mesh_eV": {"HSE06": 0.0, "r2SCAN": 0.0}, "run_times": ["r²SCAN relaxation of the crystal, in VASP (2 atoms): 235 s on 16 vCPUs (AMD EPYC).", "r²SCAN relaxations along the path, in VASP, 2 runs (2 atoms): 580 to 1,241 s each on 16 vCPUs (AMD EPYC).", "r²SCAN single point at the peak, and a trial of moments, in VASP (2 atoms): 505 s on 16 vCPUs (Intel Xeon).", "HSE06 single point at the peak, in VASP (2 atoms): 1,256 s on 32 vCPUs (AMD EPYC).", "r²SCAN single point at the peak, in VASP (2 atoms): 34 s on 16 vCPUs (AMD EPYC).", "r²SCAN phonons and stiffness of the unstrained crystal, in VASP (32 atoms): 6,868 s on 32 vCPUs (Intel Xeon).", "r²SCAN phonons and stiffness of the strained crystal, in VASP (16 atoms): 6,142 s on 32 vCPUs (AMD EPYC).", "PBEsol relaxation of the crystal, in VASP (2 atoms): 38 s on 16 vCPUs (AMD EPYC).", "PBEsol relaxations along the path, in VASP (2 atoms): 714 s on 16 vCPUs (AMD EPYC).", "RPBE relaxation of the crystal, in VASP (2 atoms): 53 s on 16 vCPUs (AMD EPYC).", "RPBE relaxations along the path, in VASP (2 atoms): 618 s on 16 vCPUs (AMD EPYC)."]}